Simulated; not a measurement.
{"title": "Ordered monolayers of R–PO(OH)₂ (R = butyl) on bare Re(0001)", "method": "Plane-wave PAW DFT in VASP 6.6.1, at 0 K with no vibrations. rev-vdW-DF2 relaxed the structures, and r²SCAN+rVV10, optB88-vdW and BEEF-vdW are single points on those. The three vdW-DFs use VASP's recommended PAW datasets at 500 eV, and r²SCAN+rVV10 harder ones at 600 eV. The single points have real-space projectors, a dipole correction and on a metal a finer mesh of k-points than the relaxations. Smearing is Gaussian, of 0.15 eV on a metal and otherwise 0.03, and energies are extrapolated to none. At each density, rigid molecules with extended chains were packed from random starts, the learned potential PET-MAD-S with D3 relaxed and varied the best of those, and DFT relaxed the lowest few. The free molecule is the lowest of up to four conformers, with its chain extended. A second search on the potential began from the lowest arrangements of the heads and their protons that it had found with ethyl tails. Where a layer seemed to lie too high it had a further start, which was built from a like layer with another tail or on a like face, or came from a longer search on the potential.", "known_errors": "This kind of calculation missed our marks against measured monolayers, each of which was compared at its measured density, or else at the one with the lowest energy per molecule. For 33 layers the change of work function was off by 0.5 to 0.6 eV (69 to 87%, by the functional), mostly too negative, which is about as poor as guessing one value. Only 8 of those were measured from a clean face, and there rev-vdW-DF2 was off by 0.4 eV (56%). The tilts of 22 were off by 23° (109%), mostly too large. The thicknesses of 13 were off by 18%, and the densities of 18 by 19%, both mostly too small. The energies are unchecked. A second, harder search of 55 random layers found a packing over 0.1 eV lower for 3 of them, by up to 0.3 eV (16%). It moved their changes of work function, which depend strongly on the packing, by about 0.14 eV (12%) on average, and by up to 1.6 eV. Finer k-points moved 16 layers' energies by at most 0.02 eV (0.3% on average). The layer is a perfect crystal with at most three molecules in its cell, on a flat face. So small a cell can space the heads unevenly, which overstates a layer's crowding. A real layer has disordered chains, domains and pinholes, and may rebuild the face, as thiolates do on Cu, Ag and Au by binding adatoms. The search started from the stated form of the head, with acidic protons free to move, so another form may be lower. No barrier to forming the layer, or to its falling apart, was calculated. The energies leave out the entropy that a gas loses on binding, and any solvent, so they don't by themselves say which density forms. ", "face": {"name": "bare Re(0001)", "made": "The slab was cut from the bulk crystal, with 4 atomic layers. The lowest 2 are held at the bulk's places. It keeps the lattice constants of r²SCAN+rVV10, and was relaxed again in each layer's own cell."}, "molecule": {"formula": "C₄H₁₁O₃P", "smiles": "OP(=O)(O)CCCC", "R": "butyl"}, "equation": "R–PO(OH)₂ → RPO₃H* + ½ H₂", "notation": "* marks what is on the face, and a negative energy is downhill from the clean face and the gas. A tilt is from the face's normal, and the thickness runs from the clean face's highest atom to each molecule's highest, both other than H, and is averaged over the cell's molecules. The change of work function is that of the vacuum level over the face, against that under the slab.", "layers": [{"molecules_per_nm²": 5.08, "area_per_molecule_Å²": 19.7, "molecules_in_the_cell": 1, "k_points": "10×10", "energy_of_the_equation_per_molecule_eV": {"rev-vdW-DF2": -2.59, "r²SCAN+rVV10": -2.86, "optB88-vdW": -2.77, "BEEF-vdW": -1.85}, "energy_per_area_in_rev-vdW-DF2_eV_per_nm²": -13.2, "change_of_work_function_eV": {"rev-vdW-DF2": -2.78, "r²SCAN+rVV10": -2.79, "optB88-vdW": -2.72, "BEEF-vdW": -2.59}, "work_function_of_the_clean_slab_eV": {"rev-vdW-DF2": 5.26, "r²SCAN+rVV10": 5.16, "optB88-vdW": 5.25, "BEEF-vdW": 5.22}, "tilt_of_each_tail_degrees": [38], "thickness_Å": 7.5, "gauche_bonds_within_the_cell's_tails": 0, "each_molecule's_bonds_to_the_face_Å": ["O–Re 2.19, O–Re 2.22, O–Re 2.42"], "packings_relaxed_with_the_potential": 188, "DFT's_other_packings_above_it_eV_per_molecule": [0.01, 0.11]}, {"molecules_per_nm²": 4.36, "area_per_molecule_Å²": 22.9, "molecules_in_the_cell": 2, "k_points": "4×9", "energy_of_the_equation_per_molecule_eV": {"rev-vdW-DF2": -2.56, "r²SCAN+rVV10": -2.81, "optB88-vdW": -2.73, "BEEF-vdW": -1.93}, "energy_per_area_in_rev-vdW-DF2_eV_per_nm²": -11.1, "change_of_work_function_eV": {"rev-vdW-DF2": -2.65, "r²SCAN+rVV10": -2.68, "optB88-vdW": -2.59, "BEEF-vdW": -2.48}, "work_function_of_the_clean_slab_eV": {"rev-vdW-DF2": 5.28, "r²SCAN+rVV10": 5.17, "optB88-vdW": 5.26, "BEEF-vdW": 5.23}, "tilt_of_each_tail_degrees": [39, 48], "thickness_Å": 7.2, "gauche_bonds_within_the_cell's_tails": 0, "each_molecule's_bonds_to_the_face_Å": ["O–Re 2.19, O–Re 2.27, O–Re 2.44", "O–Re 2.19, O–Re 2.22, O–Re 2.43"], "packings_relaxed_with_the_potential": 239, "DFT's_other_packings_above_it_eV_per_molecule": [0.02, 0.03]}, {"molecules_per_nm²": 3.81, "area_per_molecule_Å²": 26.2, "molecules_in_the_cell": 1, "k_points": "8×9", "energy_of_the_equation_per_molecule_eV": {"rev-vdW-DF2": -2.51, "r²SCAN+rVV10": -2.75, "optB88-vdW": -2.67, "BEEF-vdW": -1.95}, "energy_per_area_in_rev-vdW-DF2_eV_per_nm²": -9.6, "change_of_work_function_eV": {"rev-vdW-DF2": -2.53, "r²SCAN+rVV10": -2.56, "optB88-vdW": -2.47, "BEEF-vdW": -2.37}, "work_function_of_the_clean_slab_eV": {"rev-vdW-DF2": 5.29, "r²SCAN+rVV10": 5.18, "optB88-vdW": 5.27, "BEEF-vdW": 5.24}, "tilt_of_each_tail_degrees": [53], "thickness_Å": 6.7, "gauche_bonds_within_the_cell's_tails": 0, "each_molecule's_bonds_to_the_face_Å": ["O–Re 2.20, O–Re 2.24, O–Re 2.47"], "packings_relaxed_with_the_potential": 230, "DFT's_other_packings_above_it_eV_per_molecule": [0.03]}], "between_the_densities": {"molecules_per_nm²_with_the_lowest_energy_per_molecule": {"rev-vdW-DF2": 5.08, "r²SCAN+rVV10": 5.08, "optB88-vdW": 5.08, "BEEF-vdW": 3.81}, "one_density_is_within_0.05_eV_of_the_lowest_in_every_method": true, "energy_of_each_added_molecule_eV": {"from 3.81 to 4.36 per nm²": {"rev-vdW-DF2": -2.9, "r²SCAN+rVV10": -3.3, "optB88-vdW": -3.1, "BEEF-vdW": -1.8}, "from 4.36 to 5.08 per nm²": {"rev-vdW-DF2": -2.8, "r²SCAN+rVV10": -3.1, "optB88-vdW": -3.1, "BEEF-vdW": -1.4}}, "note": "An added molecule's energy is a small difference between two layers, which magnifies their errors several times."}, "structure_of_one_layer": {"molecules_per_nm²": 5.08, "cell_Å": [[-0.0, 4.766, 0.0], [-4.127, -2.383, 0.0], [0.0, 0.0, 36.0]], "atoms_Å": ["Re 0.00 1.59 1.00 held", "Re -2.75 -1.59 3.23 held", "Re -0.01 1.59 5.54", "Re -2.76 3.18 7.65", "Re -2.75 1.59 1.00 held", "Re -1.38 0.79 3.23 held", "Re -2.76 1.60 5.53", "Re -1.39 0.80 7.67", "Re -1.38 -0.79 1.00 held", "Re 0.00 3.18 3.23 held", "Re -1.39 3.98 5.54", "Re -4.13 0.80 7.62", "O 1.32 0.68 9.87", "P -0.02 0.16 10.38", "O -1.28 0.84 9.86", "O -0.14 -1.43 10.03", "C -0.01 0.30 12.18", "C -1.26 -0.22 12.88", "C -1.31 0.21 14.35", "C -2.54 -0.29 15.10", "H -1.11 -1.74 10.10", "H 0.12 1.38 12.37", "H 0.91 -0.20 12.56", "H -1.29 -1.33 12.82", "H -2.15 0.14 12.35", "H -1.28 1.32 14.39", "H -0.40 -0.13 14.87", "H -2.55 0.07 16.14", "H -3.46 0.07 14.62", "H -2.57 -1.39 15.12"]}, "run_times": ["rev-vdW-DF2 relaxation of a molecule in VASP, with the learned potential PET-MAD-S choosing the steps, 4 runs (19 atoms): 325 to 1,616 s each on 32 vCPUs (AMD EPYC).", "single points of a molecule in VASP, in rev-vdW-DF2, optB88-vdW, BEEF-vdW (19 atoms): 177 s on 32 vCPUs (Intel Xeon).", "single points of a molecule in VASP, in r²SCAN+rVV10 (19 atoms): 283 s on 32 vCPUs (AMD EPYC).", "rev-vdW-DF2 relaxation of a molecule in VASP, with the learned potential PET-MAD-S choosing the steps (2 atoms): 160 s on 8 vCPUs (AMD EPYC).", "single points of a molecule in VASP, in rev-vdW-DF2, optB88-vdW, BEEF-vdW (2 atoms): 206 s on 8 vCPUs (AMD EPYC).", "single points of a molecule in VASP, in r²SCAN+rVV10 (2 atoms): 183 s on 8 vCPUs (AMD EPYC).", "search over packings with the learned potential PET-MAD-S and D3, 12 runs (24 to 34 atoms): 121 to 380 s each on 16 vCPUs (AMD EPYC).", "rev-vdW-DF2 relaxation in VASP, with the learned potential PET-MAD-S choosing the steps, 14 runs (12 to 34 atoms): 328 to 1,407 s each on 16 vCPUs (AMD EPYC, Intel Xeon).", "single points in VASP, in rev-vdW-DF2, optB88-vdW, BEEF-vdW, 5 runs (12 to 34 atoms): 1,670 to 2,676 s each on 16 vCPUs (AMD EPYC, Intel Xeon).", "single points in VASP, in r²SCAN+rVV10, 6 runs (12 to 64 atoms): 1,409 to 3,244 s each on 32 vCPUs (AMD EPYC, Intel Xeon).", "single points in VASP, in rev-vdW-DF2, with spin, 2 runs (30 to 34 atoms): 693 to 728 s each on 16 vCPUs (AMD EPYC, Intel Xeon).", "search over packings with the learned potential PET-MAD-S and D3, 6 runs (52 to 64 atoms): 249 to 497 s each on 32 vCPUs (AMD EPYC).", "rev-vdW-DF2 relaxation in VASP, with the learned potential PET-MAD-S choosing the steps, 4 runs (64 atoms): 1,037 to 2,546 s each on 32 vCPUs (AMD EPYC).", "single points in VASP, in rev-vdW-DF2, optB88-vdW, BEEF-vdW (64 atoms): 3,334 s on 32 vCPUs (Intel Xeon).", "single points in VASP, in rev-vdW-DF2, with spin (64 atoms): 1,667 s on 32 vCPUs (AMD EPYC)."]}